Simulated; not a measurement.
{"formula": "Sr2Zn2Sb2O", "space_group": "P6_3/mmc", "property": "band gap", "method": {"name": "HSE06, without phonons or spin–orbit coupling, but for the values that name the coupling", "program": "dft", "known_error": "In our tests on 150 semiconductors to which it gave 1 to 4 eV, HSE06 missed the measured gap by 0.3 eV on average, and was up to about 1 eV too narrow in ionic ones."}, "notes": ["The change that spin–orbit coupling makes to the gap is from HSE06 made self-consistent with it.", "In our tests on 16 gaps under 4 eV, HSE06 with the coupling was 0.2 eV narrower than measured on average, and it can be 1 eV narrower in an ionic crystal."], "structure": {"cell": {"a": 4.458, "c": 19.675}, "sites": [["Sr", "2a", 0, 0, 0], ["Sr", "2b", 0, 0, 0.25], ["Zn", "4f", "1/3", "2/3", 0.1478], ["Sb", "4f", "1/3", "2/3", 0.6098], ["O", "2c", "1/3", "2/3", 0.25]], "relaxed_in": "r²SCAN", "starting_structure": "a guess, made by putting other elements into another crystal's structure, and relaxing or resizing it with learned potentials"}, "values": {"band_gap_eV": 1.14, "gap_type": "indirect", "valence_top_at": "Γ", "conduction_bottom_at": "M", "least_direct_gap_eV": 1.73, "least_direct_gap_at": "Γ", "band_gap_with_spin_orbit_eV": 0.92, "least_direct_gap_with_spin_orbit_eV": 1.5}, "ground_state": {"method": "r²SCAN", "program": "dft", "energy_above_hull_meV_per_atom": 0, "band_gap_eV": 0.92, "band_gap_with_spin_orbit_eV": 0.72, "magnetic_order": "none"}, "run_times": {"this_property": ["HSE06 single point, 2 runs (14 atoms): 9 s (16 k-points) and 25 s (72 k-points) on 16 vCPUs (AMD EPYC).", "HSE06+SOC single point (14 atoms, 16 k-points): 79 s on 16 vCPUs (AMD EPYC).", "Together these used 30 vCPU-minutes."]}}